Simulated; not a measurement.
{"formula": "Sr2Y2Sn2O", "space_group": "I4/mmm", "property": "orbital make-up of the electronic states", "method": {"name": "r²SCAN, with Löwdin's projections of the states", "program": "our DFT code", "known_error": "In our tests on 61 crystals, our DFT code and VASP agreed within 0.05 eV on a centre and 1 point on a share nine times in ten, but another choice of orbitals often changes a share by 10 to 60% of itself, and typically moves a centre by 0.1 eV, or by 0.3 for an early metal's d and 0.7 for a metal's p."}, "notes": ["Our DFT code projects the states on free atoms' orbitals, made orthogonal by Löwdin's method, and our own script averages over energy, so counts and shares are approximate.", "A shell's centre is the mean energy of the middle 80% of its filled states, over all its element's atoms, and its marks are the means around their 10% and 90% points. Its count includes its share of the bonds, so a formally empty shell has one too.", "What a shell has below the lowest energy that is counted, as in the 2s bands of N, O and F, is left out, so its count can be short.", "Energies are from the Fermi level, and states are counted down to −12 eV, or −17 for Sn 5s. A shell may have gaps between its marks, so its centre is a mean and needn't be a level. Weight in a distant band can pull a mark far out, and the centre too.", "Densities of states are of both spins, and are converged to about 5%, except beside narrow peaks and in dips. Those at the Fermi level are averaged over about 0.1 eV, so beside a steep edge they take in its tail.", "The rest of the states lies in shells that aren't named, such as most elements' outer s, or in no orbital, as between the atoms. Most metals' empty p shells aren't projected on, so their neighbours' counts and shares take in part of that weight.", "The empty d shell of Sr is projected on for the shares, and not for the counts.", "The d shells of Sr and Y are wide enough to take in part of the neighbours' states, so their weight in the filled states and at the Fermi level can be too high.", "These states are calculated without spin–orbit coupling, which would split Sn 5p."], "caution": "The crystal's structure or ground state is in some doubt; see the notes after the results.", "values": {"filled_shells": {"Y 4d": {"electrons_per_atom": 1.8, "centre_eV": -2.87, "lower_mark_eV": -6.6, "upper_mark_eV": -0.9}, "Sn 5s": {"electrons_per_atom": 1.5, "centre_eV": -7.12, "lower_mark_eV": -7.6, "upper_mark_eV": -5.3}, "Sn 5p": {"electrons_per_atom": 3.9, "centre_eV": -1.59, "lower_mark_eV": -2.7, "upper_mark_eV": -0.7}, "O 2p": {"electrons_per_atom": 5.0, "centre_eV": -5.34, "lower_mark_eV": -6.1, "upper_mark_eV": -4.7}}, "states_at_the_fermi_level_per_eV_per_atom": 0.062, "mean_states_per_eV_per_atom_in_ranges_from_the_fermi_level": {"−1.5 to 0 eV": 0.57, "−0.3 to 0 eV": 0.053, "0 to 0.3 eV": 0.13, "0 to 1.5 eV": 0.56}, "shares_at_the_fermi_level_percent": {"Sn 5p": 43, "Y 4d": 42, "Sr 4d": 7, "O 2p": 2, "Sn 5s": 1, "the rest": 6}, "states_at_the_fermi_level_per_eV_per_atom_of_its_element": {"Sr 4d": 0.015, "Y 4d": 0.09, "Sn 5s": 0.003, "Sn 5p": 0.092, "O 2p": 0.008}}, "structure": {"cell": {"a": 4.763, "c": 17.395}, "sites": [["Sr", "4e", 0, 0, 0.1721], ["Y", "4c", 0, 0.5, 0], ["Sn", "4e", 0, 0, 0.3738], ["O", "2a", 0, 0, 0]], "relaxed_in": "r²SCAN", "starting_structure": "a guess, made by putting other elements into another crystal's structure, and relaxing or resizing it with learned potentials"}, "ground_state": {"method": "r²SCAN", "program": "our DFT code", "energy_above_hull_meV_per_atom": 0, "magnetic_order": "none"}, "notes_on_the_results": {"notes": ["Within 1.5 eV of the Fermi level the density of states, per eV and atom and averaged over about 0.1 eV, is highest (1.45) at −1.40 eV. It stays above half of that from −1.58 to −1.18 eV, which reaches beyond those 1.5 eV. Within 1.5 eV of the Fermi level it is lowest (0.038) at −0.05 eV.", "The remaining notes are on the crystal's structure and ground state.", "The ground state's bands, in r²SCAN, touch or overlap only slightly, and that functional can close a real gap."]}, "run_times": {"this_property": ["Our DFT code, r²SCAN single point with density of states, 2 runs (7 atoms, 8×8×8 k-mesh, 14×14×14 k-mesh for the density of states): 14 to 25 s each on 16 vCPUs (AMD EPYC).", "Of these, the runs added for the analysis of the shells (methods run: r²SCAN) used 6.7 vCPU-minutes.", "Of these, the runs added for the analysis of the Fermi level (methods run: r²SCAN) used 3.7 vCPU-minutes.", "A calculation may also rest on runs that weren't added for it."]}}